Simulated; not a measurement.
{"subject": "Diffusion of F as an interstitial along the (114)[1-10] symmetric tilt boundary of WSi2 (C11b)", "series": ["Interstitials diffusing along the (114)[1-10] symmetric tilt boundary of WSi2 (C11b), in which the moving element changes", "Diffusion of F as an interstitial along grain boundaries of WSi2 (C11b), in which the boundary changes"], "method": "Plane-wave PAW r²SCAN, at a cutoff of 570 eV, with no spin–orbit coupling, zero-point energy, tunnelling or entropy. The periodic cell has 144 sites and one defect, 9.1 Å from its images. Its size is fixed, as are the atoms at its second boundary, 12.0 Å away. The perfect crystal's cell has 81 sites, and meshes that are about as dense. The perfect crystal's lowest form, and another that our calculation of its segregation found, were also relaxed in r²SCAN in a cell of 432 sites, where that method puts the other one lower. That changes its lowest energy by -0.14 eV in r²SCAN, +0.03 eV in PBEsol and +0.03 eV in RPBE, and the segregation energies count from there. The perfect crystal's barriers are still the smaller cell's. A learned potential proposed the defect's forms and the hops between them, some of several atoms at once, within about 4.5 Å of the boundary. An optimiser of ours then relaxed on r²SCAN's forces the forms that might be lowest, and the forms and saddles of the lowest routes, aiming at 0.03 eV/Å, on 4 k-points and with a Gaussian smearing of 0.25 eV. Those runs had no spin. Hops in which atoms pass from site to site in a ring round the cell, or that take an antisite about half its width from the rest of the defect, were left out. Each relaxed hop was traced from end to end, in steps that move no atom by more than about 1 Å, so a short one may have no points but its ends and its top. No frequencies were calculated. Each energy is a single point on 29 k-points, with a search for lower electronic states, extrapolated from a smearing of 0.15 eV. There the program solves a few k-points and interpolates to the rest, and the search's trials take a coarser mesh. The other methods are such single points on r²SCAN's deciding structures, on 29 k-points, scaled to their own volume of WSi2: PBEsol (510 eV, lengths × 0.9988) and RPBE (510 eV, lengths × 1.011). Lengths, charges and moments are r²SCAN's. A route is a chain of hops that carries F on without end, at least partly along the named direction, and its migration barrier is its highest point over that defect's lowest form. Each migration barrier counts from the lowest state in its own cell, so where the boundary binds the mover it can have a higher one than the crystal and still carry more.", "known_errors": "In random cases without a gap, a second search, twice as hard and on another potential, changed the easiest direction's value by 0.03 eV on average (2% of the mean value), and by over 0.1 eV in 4 of 32, and the other direction's by 0.02 eV on average (1% of the mean value), and by over 0.1 eV in 3 of 32. In tests, mostly of metals' grain boundaries, a new search in a cell of about twice the area changed the easiest direction's value by 0.15 eV on average (8% of the mean value), and by over 0.1 eV in 7 of 12, and the other direction's by 0.13 eV on average (6% of the mean value), and by over 0.1 eV in 3 of 11. One ordered boundary or interface at 0 K isn't a real one, which is more disordered and has many routes. In MoSi2 and WSi2 a defect's energy can converge slowly with the cell's size. So a weak binding's sign may differ at a lower coverage. ", "lab_check": "Too few measurements could be compared to pass or fail our migration barriers in conducting compounds. The mean error of r²SCAN was 1.56 eV for 3 loosely measured activation energies of guests in films of TiN (205% of their size, with all of ours too high). Such measurements disagree widely, and a film may have open gaps between its grains.", "clean_boundary": {"method": "r²SCAN", "crystal": "C11b", "disorientation_deg": 81.48, "energy_J_m2": 2.038, "excess_volume_A": 0.17, "work_of_separation_J_m2": 3.56, "roomiest_hole_radius_A": 2.04, "roomiest_hole_radius_in_the_bulk_A": 1.74, "repeat_in_coincidence_cells": 1, "found_by": "A search of 1,028 trials on interatomic potentials, ranked by the learned PET-MAD, varied the grains' slide, the boundary's number of atoms and its repeat, at the crystal's composition. r²SCAN relaxed the lowest candidates, and this is the lowest of those that ended soundly, or the simplest that ties with it. Another form lies within 3% of its energy."}, "in_the_perfect_crystal": [{"defect": "F as an interstitial", "searched": {"PET-MAD": {"starts": 26, "forms": 3, "paths": 109}, "r²SCAN": {"forms": 3, "paths": 5, "further_tops_looked_at": 3}}, "forms": [{"form": "A", "F": {"neighbours_A": {"Si": [1.67]}, "next_atom_beyond_those_A": 2.14, "Voronoi_volume_A3": 10.2, "Bader_charge_e": -0.98}, "over_the_lowest_form_eV": {"r²SCAN": 0.0}}, {"form": "B", "F": {"neighbours_A": {"Si": [1.58]}, "next_atom_beyond_those_A": 1.99, "Voronoi_volume_A3": 10.5, "Bader_charge_e": -0.99}, "over_the_lowest_form_eV": {"r²SCAN": 0.03}}], "main_hops": [{"hop": 1, "between_forms": ["A", "B"], "atoms_that_move_A": [["F", 2.21]], "F_at_the_top": {"neighbours_A": {"Si": [1.65, 1.92], "W": [2.12]}, "next_atom_beyond_those_A": 2.49, "Voronoi_volume_A3": 10.1, "Bader_charge_e": -1.04}, "top_over_its_two_ends_eV": {"r²SCAN": [0.32, 0.28]}, "top_over_the_lowest_form_eV": {"r²SCAN": 0.32}}], "lowest_route_in_any_direction": {"hops_in_a_repeat": 2, "repeat_A": 3.21, "highest_hop": 1, "migration_barrier_eV": {"r²SCAN": 0.32, "PBEsol": 0.3, "RPBE": 0.27}}}], "at_the_boundary": [{"defect": "F as an interstitial", "searched": {"PET-MAD": {"starts": 169, "forms": 54, "paths": 300}, "r²SCAN": {"forms": 7, "paths": 9, "further_tops_looked_at": 10}}, "forms": [{"form": "A", "F": {"height_A": 0.04, "neighbours_A": {"Si": [1.64]}, "next_atom_beyond_those_A": 2.26, "Voronoi_volume_A3": 12.1, "Bader_charge_e": -0.95}, "atoms_between_sites": ["F", "Si"], "over_the_lowest_form_eV": {"r²SCAN": 0.0}}, {"form": "B", "F": {"height_A": 0.15, "neighbours_A": {"Si": [1.67, 1.93]}, "next_atom_beyond_those_A": 2.32, "Voronoi_volume_A3": 11.8, "Bader_charge_e": -1.02}, "over_the_lowest_form_eV": {"r²SCAN": 0.1}}, {"form": "C", "F": {"height_A": 0.56, "neighbours_A": {"Si": [1.74, 1.98], "W": [2.1]}, "next_atom_beyond_those_A": 2.51, "Voronoi_volume_A3": 11.1, "Bader_charge_e": -0.99}, "over_the_lowest_form_eV": {"r²SCAN": 0.91}}, {"form": "D", "F": {"height_A": 0.36, "neighbours_A": {"Si": [1.84, 2.37], "W": [2.09, 2.19]}, "next_atom_beyond_those_A": 2.62, "Voronoi_volume_A3": 12.3, "Bader_charge_e": -0.9}, "atoms_between_sites": ["F", "Si", "Si"], "host_atoms_well_off_their_sites": 2, "over_the_lowest_form_eV": {"r²SCAN": 1.18}}, {"form": "E", "F": {"height_A": 0.27, "neighbours_A": {"W": [2.07, 2.14, 2.15], "Si": [2.41, 2.45, 2.5, 2.57, 2.6]}, "next_atom_beyond_those_A": 3.09, "Voronoi_volume_A3": 11.0, "Bader_charge_e": -0.83}, "over_the_lowest_form_eV": {"r²SCAN": 1.28}}, {"form": "F", "F": {"height_A": 0.71, "neighbours_A": {"Si": [1.76, 2.36], "W": [2.09, 2.2]}, "next_atom_beyond_those_A": 2.76, "Voronoi_volume_A3": 11.5, "Bader_charge_e": -0.94}, "over_the_lowest_form_eV": {"r²SCAN": 1.31}}, {"form": "G", "F": {"height_A": 0.65, "neighbours_A": {"Si": [1.76, 1.9, 2.34], "W": [2.11]}, "next_atom_beyond_those_A": 2.65, "Voronoi_volume_A3": 11.5, "Bader_charge_e": -0.99}, "over_the_lowest_form_eV": {"r²SCAN": 1.35}}], "main_hops": [{"hop": 1, "between_forms": ["A", "D"], "atoms_that_move_A": [["F", 2.64], ["Si", 1.01], ["Si", 0.98], ["Si", 0.89]], "F_at_the_top": {"height_A": 0.56, "neighbours_A": {"Si": [1.86, 2.2], "W": [2.11, 2.18]}, "next_atom_beyond_those_A": 2.57, "Voronoi_volume_A3": 11.7, "Bader_charge_e": -0.92}, "top_over_its_two_ends_eV": {"r²SCAN": [1.45, 0.27]}, "top_over_the_lowest_form_eV": {"r²SCAN": 1.45}}, {"hop": 2, "between_forms": ["F", "E"], "atoms_that_move_A": [["F", 1.09]], "F_at_the_top": {"height_A": 0.22, "neighbours_A": {"W": [2.06, 2.08], "Si": [2.12, 2.31]}, "next_atom_beyond_those_A": 2.57, "Voronoi_volume_A3": 11.2, "Bader_charge_e": -0.88}, "top_over_its_two_ends_eV": {"r²SCAN": [0.35, 0.38]}, "top_over_the_lowest_form_eV": {"r²SCAN": 1.66}}, {"hop": 3, "between_forms": ["F", "G"], "atoms_that_move_A": [["F", 1.51]], "F_at_the_top": {"height_A": 0.58, "neighbours_A": {"Si": [1.84, 2.06, 2.3], "W": [2.09]}, "next_atom_beyond_those_A": 2.57, "Voronoi_volume_A3": 11.6, "Bader_charge_e": -0.96}, "top_over_its_two_ends_eV": {"r²SCAN": [0.39, 0.35]}, "top_over_the_lowest_form_eV": {"r²SCAN": 1.7}}, {"hop": 4, "between_forms": ["B", "E"], "atoms_that_move_A": [["F", 2.51]], "F_at_the_top": {"height_A": 0.32, "neighbours_A": {"W": [2.13, 2.17, 2.26], "Si": [2.31, 2.49, 2.62, 2.63, 2.79]}, "next_atom_beyond_those_A": 3.2, "Voronoi_volume_A3": 12.2, "Bader_charge_e": -0.83}, "top_over_its_two_ends_eV": {"r²SCAN": [1.69, 0.51]}, "top_over_the_lowest_form_eV": {"r²SCAN": 1.79}}, {"hop": 5, "between_forms": ["E", "D"], "atoms_that_move_A": [["F", 1.47], ["Si", 0.98], ["Si", 0.9]], "F_at_the_top": {"height_A": 0.32, "neighbours_A": {"W": [2.13, 2.17, 2.26], "Si": [2.31, 2.49, 2.62, 2.62, 2.79]}, "next_atom_beyond_those_A": 3.2, "Voronoi_volume_A3": 12.2, "Bader_charge_e": -0.83}, "top_over_its_two_ends_eV": {"r²SCAN": [0.51, 0.61]}, "top_over_the_lowest_form_eV": {"r²SCAN": 1.79}}, {"hop": 6, "between_forms": ["A", "E"], "atoms_that_move_A": [["F", 2.65], ["Si", 0.85]], "F_at_the_top": {"height_A": 0.32, "neighbours_A": {"W": [2.13, 2.17, 2.26], "Si": [2.32, 2.5, 2.62, 2.62, 2.78]}, "next_atom_beyond_those_A": 3.2, "Voronoi_volume_A3": 12.2, "Bader_charge_e": -0.83}, "top_over_its_two_ends_eV": {"r²SCAN": [1.79, 0.51]}, "top_over_the_lowest_form_eV": {"r²SCAN": 1.79}}, {"hop": 7, "between_forms": ["C", "G"], "atoms_that_move_A": [["F", 1.43]], "F_at_the_top": {"height_A": 0.15, "neighbours_A": {"Si": [1.73, 2.03, 2.18], "W": [2.14]}, "next_atom_beyond_those_A": 2.71, "Voronoi_volume_A3": 11.3, "Bader_charge_e": -1.01}, "top_over_its_two_ends_eV": {"r²SCAN": [0.88, 0.44]}, "top_over_the_lowest_form_eV": {"r²SCAN": 1.8}}], "lowest_route_along_[1-10]": {"hops_in_a_repeat": 3, "repeat_A": {"[1-10]": 4.54, "[22-1]": 0.0}, "highest_hop": 6, "migration_barrier_eV": {"r²SCAN": 1.79, "PBEsol": 1.58, "RPBE": 1.55}}, "lowest_route_along_[22-1]": {"hops_in_a_repeat": 5, "repeat_A": {"[1-10]": 2.27, "[22-1]": 5.99}, "highest_hop": 7, "migration_barrier_eV": {"r²SCAN": 1.8, "PBEsol": 1.59, "RPBE": 1.55}}}], "result": {"in the perfect crystal": {"migration_barrier_eV": {"r²SCAN": 0.32, "PBEsol": 0.3, "RPBE": 0.27}}, "along [1-10]": {"migration_barrier_eV": {"r²SCAN": 1.79, "PBEsol": 1.58, "RPBE": 1.55}}, "along [22-1]": {"migration_barrier_eV": {"r²SCAN": 1.8, "PBEsol": 1.59, "RPBE": 1.55}}, "segregation_energy_eV_negative_if_bound": {"r²SCAN": -3.49, "PBEsol": -3.3, "RPBE": -3.29}, "easiest_top_over_the_lowest_state_in_the_perfect_crystal_eV": {"r²SCAN": -1.7, "PBEsol": -1.71, "RPBE": -1.74}, "easiest_direction_less_the_perfect_crystal_eV": {"r²SCAN": 1.47, "PBEsol": 1.29, "RPBE": 1.28}, "agreement": "The methods agree on the sign. In r²SCAN, PBEsol and RPBE the migration barrier is higher along the boundary. They span 0.19 eV, or 13% of the largest.", "with_the_segregation_energy_counted": {"about": "That difference plus the segregation energy is the change in the activation energy of the flux that this defect carries, while it's dilute and in equilibrium with the perfect crystal. A strongly bound one soon fills its sites, and then gains less. Another defect may carry more.", "easiest_direction_less_the_perfect_crystal_eV": {"r²SCAN": -2.01, "PBEsol": -2.01, "RPBE": -2.01}, "agreement": "The methods agree on the sign. In r²SCAN, PBEsol and RPBE that flux has a lower activation energy along the boundary. They span 0.00 eV, or 0% of the largest."}, "log10_rates": {"about": "The common logarithm of (kT/h) exp(−E/kT), per second, with that migration barrier as E. The prefactor is assumed, and entropies and correlation are left out, so it may be off by a few powers of ten. It's for a defect that is already there.", "at_100_C": {"easiest direction": {"r²SCAN": -11.3, "PBEsol": -8.4, "RPBE": -8.0, "spread": 3.3}, "perfect crystal": {"r²SCAN": 8.6, "PBEsol": 8.8, "RPBE": 9.2, "spread": 0.6}}, "at_400_C": {"easiest direction": {"r²SCAN": -0.3, "PBEsol": 1.3, "RPBE": 1.5, "spread": 1.8}, "perfect crystal": {"r²SCAN": 10.8, "PBEsol": 10.9, "RPBE": 11.1, "spread": 0.3}}}}, "structures": {"of": "F as an interstitial, at the boundary, relaxed in r²SCAN", "cell_A": [[6.8128, -5.9878, 0.0], [6.8128, 5.9878, 0.0], [0.0, 0.0, 24.0096]], "boundary_at_z_A": 12.0, "symbols": "Si W Si Si Si Si W Si Si W Si Si Si Si W Si Si W Si Si Si Si W Si W Si Si W Si Si W Si Si W Si Si W Si Si W Si Si W Si Si W Si Si W Si Si W Si Si W Si Si W Si Si W Si Si W W Si Si W Si Si W Si Si W Si Si W Si Si W Si Si W Si Si W Si Si W Si Si W Si Si W Si Si W Si Si W Si Si W W Si Si W Si Si W Si Si W Si Si W Si Si W Si Si W Si Si W Si Si W Si Si W Si Si W Si Si W Si Si W Si Si W F", "lowest_form_A": [[0.85, 2.56, 0.21], [0.14, 4.98, 0.59], [2.73, 1.5, 1.09], [2.54, 4.21, 1.71], [1.9, 0.11, 22.13], [-0.33, 3.46, 22.42], [4.12, 0.9, 22.95], [2.28, 4.47, 23.36], [5.39, 2.56, 0.21], [4.68, 4.98, 0.59], [7.27, 1.5, 1.09], [7.08, 4.21, 1.71], [6.44, 0.11, 22.13], [4.22, 3.46, 22.42], [8.66, 0.9, 22.95], [6.82, 4.47, 23.36], [9.93, 2.56, 0.21], [9.22, 4.98, 0.59], [11.82, 1.5, 1.09], [11.62, 4.21, 1.71], [10.98, 0.11, 22.13], [8.76, 3.46, 22.42], [13.2, 0.9, 22.95], [11.36, 4.47, 23.36], [0.39, 0.74, 2.1], [0.29, 3.3, 2.58], [0.34, 5.88, 3.06], [2.59, 2.46, 3.55], [2.6, 5.04, 4.08], [0.32, 1.6, 4.52], [0.33, 4.17, 5.02], [2.59, 0.75, 5.54], [2.6, 3.32, 6.02], [-1.95, 5.89, 6.5], [0.32, 2.47, 7.0], [0.32, 5.05, 7.48], [2.6, 1.61, 8.0], [2.57, 4.2, 8.48], [0.34, 0.74, 8.94], [0.26, 3.3, 9.34], [0.39, 5.86, 10.05], [2.45, 2.53, 10.39], [-1.79, 5.03, 10.87], [-0.02, 1.47, 11.31], [2.11, 3.45, 12.52], [2.03, 1.04, 12.66], [-0.32, 4.68, 13.4], [-0.28, 1.7, 13.74], [1.94, 5.27, 14.2], [1.94, 2.64, 14.74], [1.94, 0.09, 15.12], [-0.32, 3.52, 15.61], [-0.33, 0.94, 16.14], [1.95, 4.39, 16.61], [1.94, 1.8, 17.11], [-0.33, 5.23, 17.61], [-0.33, 2.65, 18.09], [4.21, 0.09, 18.55], [1.94, 3.5, 19.09], [1.94, 0.92, 19.57], [-0.34, 4.36, 20.05], [-0.33, 1.77, 20.54], [1.91, 5.23, 21.0], [1.96, 2.64, 21.51], [4.93, 0.74, 2.1], [4.83, 3.3, 2.58], [4.88, 5.88, 3.06], [7.13, 2.46, 3.55], [7.15, 5.04, 4.08], [4.86, 1.6, 4.53], [4.88, 4.17, 5.04], [7.14, 0.74, 5.54], [7.14, 3.32, 6.02], [2.6, 5.89, 6.5], [4.86, 2.47, 7.03], [4.86, 5.04, 7.52], [7.14, 1.61, 8.0], [7.11, 4.2, 8.49], [4.89, 0.74, 8.94], [4.81, 3.31, 9.48], [4.9, 5.84, 10.12], [7.12, 2.51, 10.38], [2.66, 5.08, 10.9], [4.49, 1.46, 11.29], [5.92, 3.4, 12.16], [6.6, 1.03, 12.63], [4.17, 4.56, 13.12], [4.26, 1.8, 13.7], [6.45, 5.23, 14.14], [6.52, 2.7, 14.62], [6.49, 0.19, 15.2], [4.22, 3.53, 15.61], [4.2, 0.96, 16.13], [6.49, 4.38, 16.58], [6.48, 1.82, 17.1], [4.21, 5.24, 17.59], [4.21, 2.67, 18.08], [8.75, 0.09, 18.56], [6.48, 3.51, 19.09], [6.48, 0.93, 19.57], [4.2, 4.36, 20.05], [4.22, 1.77, 20.53], [6.45, 5.22, 21.0], [6.51, 2.64, 21.51], [9.47, 0.74, 2.1], [9.37, 3.3, 2.58], [9.42, 5.88, 3.06], [11.68, 2.46, 3.55], [11.69, 5.04, 4.08], [9.41, 1.6, 4.53], [9.41, 4.17, 5.04], [11.68, 0.74, 5.53], [11.68, 3.31, 6.01], [7.14, 5.88, 6.5], [9.41, 2.47, 7.02], [9.4, 5.05, 7.52], [11.67, 1.59, 7.98], [11.65, 4.19, 8.46], [9.43, 0.75, 8.93], [9.37, 3.33, 9.47], [9.46, 5.86, 10.13], [11.64, 2.45, 10.34], [7.24, 5.06, 10.92], [9.06, 1.51, 11.32], [10.43, 3.43, 12.14], [11.16, 1.03, 12.62], [8.64, 4.49, 13.11], [8.8, 1.79, 13.71], [11.0, 5.26, 14.13], [11.07, 2.71, 14.58], [11.04, 0.13, 15.12], [8.77, 3.54, 15.59], [8.77, 0.98, 16.14], [11.02, 4.38, 16.57], [11.03, 1.82, 17.09], [8.75, 5.23, 17.59], [8.76, 2.67, 18.07], [13.29, 0.09, 18.56], [11.02, 3.5, 19.08], [11.02, 0.93, 19.56], [8.74, 4.36, 20.04], [8.76, 1.77, 20.54], [11.0, 5.22, 20.99], [11.05, 2.64, 21.51], [-0.35, 3.75, 12.05]], "top_of_the_easiest_route_A": [[0.85, 2.56, 0.21], [0.14, 4.98, 0.59], [2.73, 1.5, 1.09], [2.54, 4.21, 1.71], [1.9, 0.11, 22.13], [-0.33, 3.46, 22.42], [4.12, 0.9, 22.95], [2.28, 4.47, 23.36], [5.39, 2.56, 0.21], [4.68, 4.98, 0.59], [7.27, 1.5, 1.09], [7.08, 4.21, 1.71], [6.44, 0.11, 22.13], [4.22, 3.46, 22.42], [8.66, 0.9, 22.95], [6.82, 4.47, 23.36], [9.93, 2.56, 0.21], [9.22, 4.98, 0.59], [11.82, 1.5, 1.09], [11.62, 4.21, 1.71], [10.98, 0.11, 22.13], [8.76, 3.46, 22.42], [13.2, 0.9, 22.95], [11.36, 4.47, 23.36], [0.39, 0.75, 2.1], [0.29, 3.3, 2.57], [0.34, 5.89, 3.05], [2.59, 2.46, 3.55], [2.61, 5.05, 4.07], [0.32, 1.6, 4.52], [0.33, 4.17, 5.01], [2.6, 0.75, 5.54], [2.6, 3.32, 6.0], [-1.95, 5.9, 6.49], [0.32, 2.47, 7.0], [0.32, 5.05, 7.46], [2.6, 1.61, 8.0], [2.58, 4.19, 8.43], [0.33, 0.74, 8.94], [0.27, 3.31, 9.36], [0.35, 5.86, 9.9], [2.41, 2.54, 10.38], [-1.78, 5.04, 10.91], [0.06, 1.6, 11.31], [2.52, 3.31, 12.59], [2.04, 0.97, 12.67], [-0.64, 4.32, 13.11], [-0.26, 1.78, 13.67], [2.06, 5.2, 14.32], [1.91, 2.64, 14.76], [1.92, 0.08, 15.14], [-0.34, 3.53, 15.58], [-0.33, 0.95, 16.13], [1.94, 4.36, 16.66], [1.93, 1.79, 17.13], [-0.34, 5.23, 17.59], [-0.34, 2.65, 18.08], [4.2, 0.08, 18.56], [1.94, 3.49, 19.11], [1.94, 0.91, 19.58], [-0.34, 4.36, 20.05], [-0.33, 1.76, 20.54], [1.91, 5.22, 21.0], [1.96, 2.64, 21.52], [4.93, 0.75, 2.1], [4.83, 3.3, 2.58], [4.88, 5.88, 3.06], [7.13, 2.46, 3.55], [7.15, 5.05, 4.08], [4.86, 1.61, 4.52], [4.88, 4.18, 5.03], [7.14, 0.75, 5.52], [7.14, 3.33, 6.01], [2.6, 5.9, 6.47], [4.86, 2.48, 7.02], [4.87, 5.06, 7.5], [7.14, 1.63, 7.97], [7.11, 4.21, 8.51], [4.88, 0.76, 8.93], [4.82, 3.32, 9.47], [4.88, 5.88, 10.11], [7.14, 2.48, 10.39], [2.63, 5.06, 10.76], [4.48, 1.47, 11.26], [5.97, 3.4, 12.2], [6.46, 1.02, 12.64], [4.26, 4.62, 13.18], [4.27, 1.76, 13.74], [6.46, 5.25, 14.16], [6.5, 2.68, 14.63], [6.51, 0.09, 15.06], [4.22, 3.51, 15.66], [4.21, 0.94, 16.14], [6.49, 4.37, 16.59], [6.48, 1.79, 17.1], [4.22, 5.23, 17.62], [4.22, 2.65, 18.09], [8.74, 0.08, 18.58], [6.48, 3.49, 19.09], [6.48, 0.92, 19.57], [4.2, 4.36, 20.06], [4.22, 1.76, 20.54], [6.45, 5.22, 21.0], [6.51, 2.64, 21.52], [9.47, 0.75, 2.1], [9.37, 3.3, 2.58], [9.43, 5.88, 3.06], [11.68, 2.46, 3.55], [11.69, 5.05, 4.08], [9.41, 1.61, 4.52], [9.42, 4.18, 5.04], [11.68, 0.75, 5.53], [11.68, 3.32, 6.0], [7.14, 5.9, 6.5], [9.42, 2.49, 7.02], [9.4, 5.06, 7.51], [11.68, 1.62, 7.98], [11.66, 4.21, 8.46], [9.44, 0.76, 8.89], [9.38, 3.35, 9.46], [9.46, 5.86, 10.13], [11.68, 2.5, 10.37], [7.23, 5.09, 10.95], [9.19, 1.54, 11.22], [10.51, 3.44, 12.2], [11.16, 1.02, 12.64], [8.63, 4.45, 13.11], [8.78, 1.75, 13.71], [10.94, 5.24, 14.15], [11.03, 2.67, 14.63], [11.04, 0.12, 15.18], [8.75, 3.52, 15.6], [8.77, 0.94, 16.15], [11.01, 4.37, 16.58], [11.04, 1.82, 17.11], [8.75, 5.22, 17.6], [8.75, 2.65, 18.07], [13.3, 0.08, 18.56], [11.02, 3.5, 19.09], [11.02, 0.92, 19.57], [8.74, 4.36, 20.05], [8.76, 1.76, 20.54], [11.0, 5.22, 21.0], [11.05, 2.64, 21.52], [1.24, 5.44, 12.32]]}, "notes_on_the_results": {"doubts": ["For F as an interstitial, at the boundary: its lowest form also has Si of the clean cell over 0.7 Å from any site, as when the guest pushes an atom aside or takes its place."]}, "run_times": ["search for forms and paths on the learned potential PET-MAD (145 atoms): 2,584 s on 16 vCPUs (AMD EPYC).", "r²SCAN relaxations of forms, paths and saddles in the DFT code, 30 runs (82 to 145 atoms): 116 to 3,561 s each on 8 vCPUs (AMD EPYC, Intel Xeon).", "search for forms and paths on the learned potential PET-MAD, 13 runs (82 to 145 atoms): 2 to 892 s each on 8 vCPUs (AMD EPYC, Intel Xeon).", "r²SCAN single point, with a search for lower electronic states, in the DFT code, 18 runs (144 to 433 atoms): 31 to 119 s each on one H100.", "PBEsol stresses of the perfect crystal, for its lattice, in the DFT code (3 atoms): 22 s on 16 vCPUs (AMD EPYC).", "PBEsol single point, with a search for lower electronic states, in the DFT code, 8 runs (145 to 433 atoms): 19 to 41 s each on one H100.", "RPBE stresses of the perfect crystal, for its lattice, in the DFT code (3 atoms): 25 s on 16 vCPUs (AMD EPYC).", "RPBE single point, with a search for lower electronic states, in the DFT code, 8 runs (145 to 433 atoms): 20 to 44 s each on one H100.", "PBEsol single point, with a search for lower electronic states, in the DFT code (144 atoms): 359 s on 16 vCPUs (Intel Xeon).", "RPBE single point, with a search for lower electronic states, in the DFT code (144 atoms): 207 s on 16 vCPUs (AMD EPYC).", "r²SCAN single point, with a search for lower electronic states, in the DFT code, 5 runs (81 to 82 atoms): 285 to 646 s each on 8 vCPUs (AMD EPYC, AMD EPYC 9755).", "PBEsol single point, with a search for lower electronic states, in the DFT code, 5 runs (81 to 82 atoms): 159 to 242 s each on 8 vCPUs (AMD EPYC, AMD EPYC 9755, Intel Xeon).", "RPBE single point, with a search for lower electronic states, in the DFT code, 5 runs (81 to 82 atoms): 163 to 196 s each on 8 vCPUs (AMD EPYC, AMD EPYC 9755, Intel Xeon).", "r²SCAN relaxation (82 atoms): 92 s on 8 vCPUs (AMD EPYC).", "r²SCAN relaxation, 2 runs (433 atoms): 23 to 29 s each on one H100."]}